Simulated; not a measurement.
{"material": "Pnma CaTiO₃(001) on F-43m ZnSe(110)", "family": "junctions of semiconductors and insulators", "design": {"substrate": "ZnSe", "film": "CaTiO3", "fit": 1}, "method": "One abrupt interface between two stoichiometric slabs in vacuum, at 0 K, with the film strained to the substrate. Indices are on the axes of each space group's standard setting. Each crystal was relaxed beforehand in r²SCAN+rVV10 in VASP. The learned potential PET-MAD ranked its faces and endings, and with D3 chose the arrangement, and but for magnetic metals and some other magnets set the film's thinning and inner displacements and each slab's far face, which DFT holds as they are. r²SCAN+rVV10 in our DFT code (PAW, 480 eV, dipole correction) relaxed up to 6 Å on each side of the interface, and the same atoms of each slab alone, for up to three pairs of endings. The values are those of the pair with the highest work of separation less the cost of its two cuts, which is the potential's less what the bare slabs gain in DFT. Band edges are those of the unstrained bulk crystals in HSE06, plus any spin–orbit shift from r²SCAN in VASP, lined up by the atoms' potentials in each slab's middle, and followed to the interface along any field there.", "check_against_measurements": {"summary": "The valence offsets were compared with published measurements on 103 pairs, whatever face was measured, and the conduction offsets on 40, many of them derived from measured gaps. They were 0.91 and 0.93 eV off (root mean square). Half of the valence offsets were within 0.38 eV, but 19 missed by over 1 eV, and the worst by 3.9 eV. Sorted afterwards, those with a face that is said to be made neutral by a partly filled plane, or with a warning of a field, did no better than predicting no change, and those with a gap of over 6 eV were about 1.2 eV off. The work and the dipole are unchecked. About a fifth of the library was added after this comparison: most of its magnets, ordered alloys and semimetals, every crystal of over 24 atoms, and those with Pr, Nd or a noble gas.", "properties": {"valence offset": {"bar": "missed, with a mean error in a change of 0.92 eV, against a bar of 0.35 and 1.76 for predicting no change", "least_change_taken_as_resolved": "0.95 eV"}, "conduction offset": {"bar": "missed, with a mean error in a change of 0.70 eV, against a bar of 0.35 and 1.42 for predicting no change", "least_change_taken_as_resolved": "0.95 eV"}}}, "known_limit": "Our DFT code often warns that a k-mesh, which is shifted off Γ, lacks the crystal's symmetry. For 107 bulk crystals with that warning, the HSE06 gaps were within 0.1 eV of VASP's. Its effect on the slabs is untested.", "warnings": ["Nothing tests how far the two crystals would react in time, or whether this interface could be grown. Other faces, endings or oxygen contents can give very different values."], "caution": "Some of these results are doubtful; see the notes after them.", "substrate": {"formula": "ZnSe", "space_group": "F-43m", "lattice_lengths_A": [5.645, 5.645, 5.645], "face": "(110)", "cells_in_the_ending": 1, "outer_planes_before_relaxing": "ZnSe, ZnSe at 2.0 Å", "on_the_relaxed_bare_face": "each element's outermost atom lies at a depth of 0.0 Å for Se and 0.6 Å for Zn", "hse06_gap_eV": 2.34, "r2scan_rvv10_gap_without_spin_orbit_coupling_eV": 1.87, "spin_orbit_coupling_included": true, "bare_ionisation_energy_eV": 6.18, "bare_electron_affinity_eV": 3.84}, "film": {"formula": "CaTiO3", "space_group": "Pnma", "lattice_lengths_A": [5.444, 7.62, 5.363], "face": "(001)", "cells_in_the_ending": 1, "outer_planes_before_relaxing": "O₂, O at 0.7 Å, Ca₂Ti₂ at 1.1 Å, O at 1.5 Å", "on_the_relaxed_bare_face": "each element's outermost atom lies at a depth of 0.0 Å for O, 0.8 Å for Ca and 1.0 Å for Ti", "note": "The lattice lengths are the unstrained crystal's, and the bare levels the strained film's.", "hse06_gap_eV": 3.93, "r2scan_rvv10_gap_without_spin_orbit_coupling_eV": 2.82, "spin_orbit_coupling_included": false, "bare_ionisation_energy_eV": 7.05, "bare_electron_affinity_eV": 3.13}, "fit": "1 cell of CaTiO₃(001) on 2 of ZnSe(110), with [100] along [001], in 45.1 Å² and 110 atoms; the film is strained by +4.8% and +3.7% in the plane and −2.8% along its normal", "values": {"valence_offset_eV": -2.59, "conduction_offset_eV": -1.0, "work_of_separation_J_per_m2": 1.08, "shortest_distance_across_A": 2.01, "interface_dipole_eV": -1.71, "alignment": "staggered (type II), with the lower conduction edge in CaTiO₃ and the higher valence edge in ZnSe"}, "standard_errors": {"valence_offset_eV": 0.06, "conduction_offset_eV": 0.06, "interface_dipole_eV": 0.06}, "definitions": {"valence_offset_eV": "The film's valence edge less the substrate's.", "conduction_offset_eV": "The film's conduction edge less the substrate's.", "work_of_separation_J_per_m2": "The energy to part the interface into two relaxed slabs, with the film still strained.", "shortest_distance_across_A": "The shortest distance between an atom of the substrate and one of the film.", "interface_dipole_eV": "How far joining raises the film's levels against the substrate's, from where a common vacuum level puts them.", "standard_errors": "Rough allowances for tied endings, a field in a slab, charge in r²SCAN's bands or a semimetal's gap on the k-mesh. They aren't statistical, and leave out the method's own error."}, "search": ["the learned potential PET-MAD, with D3's dispersion, relaxed 32 placings, and has a work of separation of 1.16 J/m² for this one", "ZnSe ends, before relaxing and in one cell of its face, in ZnSe, ZnSe at 2.0 Å", "CaTiO₃ ends, before relaxing and in one cell of its face, in O₂, O at 0.7 Å, Ca₂Ti₂ at 1.1 Å, O at 1.5 Å"], "other_endings": [], "bonding": "shortest distance across 2.01 Å (O–Zn, the film's atom first); contacts within 1.17 times their covalent radii and 0.7 Å of both atoms' shortest: O–Zn 4.4 per nm² at 2.01 Å, Ca–Se 4.4 per nm² at 3.00–3.02 Å", "structure": {"cell_A": [[0.0, 5.645, 0.0], [-7.983, 0.0, 0.0], [0.0, 0.0, 50.4]], "symbols": "Zn Se Zn Se Zn Se Zn Se Zn Se Zn Se Zn Se Zn Se Zn Se Zn Se Zn Se Zn Se Zn Se Zn Se Zn Se Zn Se Zn Se Zn Se Zn Se Zn Se O O O Ca Ti Ti Ca O O O O O O Ca Ti Ti Ca O O O O O O Ca Ti Ti Ca O O O O O O Ca Ti Ti Ca O O O O O O Ca Ti Ti Ca O O O O O O Ca Ti Ti Ca O O O O O O Ca Ti Ti Ca O O O", "substrate_atoms": 40, "positions_from_the_learned_potential_A": [[-2.0, 3.24, 7.2], [-0.0, 4.36, 6.57], [-3.99, 5.63, 8.64], [-2.0, 1.41, 8.74], [-1.99, 2.83, 10.74], [-3.99, 4.25, 10.69], [-3.99, 0.0, 12.71], [-2.0, 1.41, 12.71], [-2.0, 2.82, 14.7], [-3.99, 4.23, 14.7], [-3.99, 0.0, 16.7], [-2.0, 1.41, 16.7], [-2.0, 2.82, 18.69], [-3.99, 4.23, 18.69], [-3.99, 0.01, 20.69], [-1.99, 1.41, 20.68], [-1.99, 2.8, 22.7], [-3.98, 4.22, 22.65], [-3.98, 0.04, 24.56], [-1.98, 1.49, 24.72], [-5.99, 3.24, 7.2], [-3.99, 4.36, 6.57], [-7.98, 5.63, 8.64], [-5.99, 1.41, 8.74], [-5.99, 2.83, 10.74], [-7.98, 4.25, 10.69], [0.0, 0.0, 12.71], [-5.99, 1.41, 12.71], [-5.99, 2.82, 14.7], [0.0, 4.23, 14.7], [0.0, 0.0, 16.7], [-5.99, 1.41, 16.7], [-5.99, 2.82, 18.69], [0.0, 4.23, 18.69], [-7.97, 0.01, 20.68], [-5.98, 1.42, 20.69], [-5.98, 2.81, 22.73], [-7.98, 4.22, 22.65], [-7.96, 0.04, 24.56], [-5.97, 1.49, 24.76], [-0.01, 1.73, 43.83], [-3.74, 1.74, 43.83], [-5.88, 0.08, 43.06], [-1.84, 3.05, 42.98], [-3.84, 0.3, 42.85], [-7.82, 0.29, 42.84], [-5.85, 2.68, 43.04], [-1.9, 5.47, 42.73], [-7.66, 3.88, 41.97], [-4.13, 3.91, 41.96], [-7.66, 1.12, 41.25], [-4.08, 1.14, 41.27], [-1.93, 2.77, 40.69], [-5.81, 5.43, 40.44], [-3.76, 2.98, 40.38], [-7.78, 2.97, 40.34], [-1.85, 0.39, 40.24], [-5.94, 3.03, 39.99], [-0.25, 4.52, 39.26], [-3.6, 4.54, 39.28], [-0.26, 1.69, 38.81], [-3.59, 1.72, 38.8], [-5.96, 0.2, 38.12], [-1.83, 3.2, 37.83], [-3.77, 0.11, 37.7], [-7.77, 0.11, 37.77], [-5.82, 2.62, 37.64], [-1.96, 5.6, 37.33], [-7.59, 4.07, 36.64], [-4.25, 4.09, 36.64], [-7.59, 1.25, 36.19], [-4.24, 1.27, 36.21], [-1.96, 2.79, 35.52], [-5.83, 5.45, 35.22], [-3.77, 2.93, 35.16], [-7.76, 2.92, 35.12], [-1.83, 0.38, 35.03], [-5.96, 3.02, 34.73], [-0.25, 4.52, 34.03], [-3.59, 4.54, 34.04], [-0.26, 1.69, 33.59], [-3.59, 1.72, 33.59], [-5.96, 0.2, 32.9], [-1.83, 3.2, 32.61], [-3.77, 0.11, 32.49], [-7.77, 0.11, 32.56], [-5.82, 2.62, 32.43], [-1.96, 5.6, 32.11], [-7.61, 4.08, 31.48], [-4.23, 4.09, 31.48], [-7.62, 1.28, 30.93], [-4.2, 1.3, 30.95], [-1.97, 2.79, 30.22], [-5.84, 5.42, 30.12], [-3.79, 2.93, 29.92], [-7.72, 2.91, 29.87], [-1.79, 0.38, 29.91], [-5.93, 3.08, 29.6], [-0.08, 4.7, 28.99], [-3.73, 4.73, 29.04], [-0.07, 2.06, 28.15], [-3.79, 2.12, 28.14], [-5.91, 0.21, 27.84], [-1.83, 3.37, 27.1], [-3.76, 0.2, 27.59], [-7.75, 0.18, 27.59], [-5.78, 3.28, 27.17], [-1.93, 0.19, 27.56], [-7.84, 4.6, 26.23], [-3.99, 4.61, 26.25]], "relaxed_positions_A": [[-2.0, 3.24, 7.2], [-0.0, 4.36, 6.57], [-3.99, 5.63, 8.64], [-2.0, 1.41, 8.74], [-1.99, 2.83, 10.74], [-3.99, 4.25, 10.69], [-3.99, 0.0, 12.71], [-2.0, 1.41, 12.71], [-2.0, 2.82, 14.7], [-3.99, 4.23, 14.7], [-3.99, 0.0, 16.7], [-2.0, 1.41, 16.7], [-2.0, 2.82, 18.69], [-3.99, 4.23, 18.69], [-3.99, 0.01, 20.68], [-1.99, 1.41, 20.68], [-1.99, 2.79, 22.7], [-3.99, 4.22, 22.66], [-3.99, 0.03, 24.57], [-1.98, 1.48, 24.73], [-5.99, 3.24, 7.2], [-3.99, 4.36, 6.57], [-7.98, 5.63, 8.64], [-5.99, 1.41, 8.74], [-5.99, 2.83, 10.74], [-7.98, 4.25, 10.69], [0.0, 0.0, 12.71], [-5.99, 1.41, 12.71], [-5.99, 2.82, 14.7], [0.0, 4.23, 14.7], [0.0, 0.0, 16.7], [-5.99, 1.41, 16.7], [-5.99, 2.82, 18.69], [0.0, 4.23, 18.69], [-7.98, 0.01, 20.68], [-5.98, 1.42, 20.7], [-5.98, 2.8, 22.73], [-7.98, 4.22, 22.65], [-7.96, 0.03, 24.56], [-5.97, 1.48, 24.78], [-0.01, 1.74, 43.83], [-3.74, 1.76, 43.83], [-5.89, 0.1, 43.06], [-1.84, 3.07, 42.98], [-3.85, 0.32, 42.85], [-7.82, 0.31, 42.85], [-5.86, 2.7, 43.04], [-1.9, 5.49, 42.73], [-7.67, 3.9, 41.97], [-4.14, 3.93, 41.96], [-7.67, 1.14, 41.25], [-4.08, 1.16, 41.27], [-1.94, 2.79, 40.7], [-5.81, 5.45, 40.44], [-3.77, 3.0, 40.38], [-7.79, 2.98, 40.34], [-1.86, 0.41, 40.24], [-5.95, 3.05, 39.99], [-0.25, 4.53, 39.26], [-3.6, 4.56, 39.28], [-0.26, 1.71, 38.81], [-3.6, 1.74, 38.8], [-5.96, 0.22, 38.12], [-1.83, 3.22, 37.83], [-3.77, 0.13, 37.7], [-7.78, 0.13, 37.77], [-5.83, 2.64, 37.64], [-1.96, 5.62, 37.33], [-7.59, 4.09, 36.64], [-4.25, 4.11, 36.64], [-7.6, 1.27, 36.19], [-4.25, 1.29, 36.21], [-1.96, 2.81, 35.52], [-5.83, 5.46, 35.22], [-3.78, 2.95, 35.16], [-7.77, 2.93, 35.12], [-1.83, 0.4, 35.04], [-5.96, 3.04, 34.73], [-0.25, 4.54, 34.03], [-3.6, 4.56, 34.05], [-0.26, 1.71, 33.59], [-3.6, 1.74, 33.59], [-5.96, 0.22, 32.9], [-1.83, 3.22, 32.61], [-3.77, 0.13, 32.49], [-7.78, 0.13, 32.56], [-5.83, 2.64, 32.43], [-1.96, 5.62, 32.12], [-7.62, 4.11, 31.49], [-4.23, 4.11, 31.5], [-7.63, 1.29, 30.95], [-4.21, 1.31, 30.97], [-1.97, 2.81, 30.23], [-5.85, 5.44, 30.12], [-3.8, 2.95, 29.91], [-7.73, 2.93, 29.86], [-1.79, 0.4, 29.91], [-5.93, 3.09, 29.61], [-0.07, 4.71, 29.0], [-3.74, 4.74, 29.05], [-0.07, 2.07, 28.17], [-3.79, 2.13, 28.16], [-5.91, 0.2, 27.84], [-1.84, 3.38, 27.07], [-3.76, 0.2, 27.58], [-7.75, 0.18, 27.58], [-5.79, 3.29, 27.16], [-1.93, 0.2, 27.57], [-7.84, 4.58, 26.24], [-3.97, 4.59, 26.26]], "largest_force_eV_per_A": 0.033}, "notes_on_the_results": {"warnings": ["The slab of CaTiO₃ carries a field, by which its levels are put 0.40 eV higher at the interface than in its middle. The values are less sure for that."]}, "run_times": ["structure search with the learned potential PET-MAD and D3 (110 atoms): 178 s on 16 vCPUs (Intel Xeon).", "r²SCAN+rVV10 potentials and edges of a bulk crystal in our DFT code, 2 runs (2 to 20 atoms): 5 to 10 s each on 16 vCPUs (AMD EPYC, Intel Xeon).", "HSE06 band edges of a bulk crystal in our DFT code (2 atoms): 6 s on 16 vCPUs (AMD EPYC).", "HSE06 band edges of a bulk crystal in our DFT code (20 atoms): 12 s on 60 vCPUs (AMD EPYC).", "r²SCAN+rVV10 relaxation of a slab in our DFT code, 3 runs (40 to 110 atoms): 22 to 607 s each on 16 vCPUs (AMD EPYC, Intel Xeon).", "r²SCAN+rVV10 single point of a slab in our DFT code, 3 runs (40 to 110 atoms): 35 to 243 s each on 16 vCPUs (AMD EPYC)."]}